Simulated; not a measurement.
{"formula": "RaMnS2", "space_group": "Cmcm", "property": "altermagnetism and spin splitting", "method": {"name": "r²SCAN+rVV10", "program": "dft", "known_error": "Its classing of a given order agreed with a second analysis for all 137 antiferromagnets in our tests, so it is as sure as the calculated order and structure."}, "notes": ["The values leave out spin–orbit coupling.", "The remaining notes are on the crystal's structure and ground state.", "Nearly all the compounds of Ra from which the hull is built are copies of like elements' compounds, so a missing competing phase is likelier than usual.", "Without a U, the gap in r²SCAN+rVV10 of a compound with moments on an open d shell can be several times too narrow.", "r²SCAN+rVV10 can choose the wrong magnetic order, or give one to a crystal that really has none."], "structure": {"cell": {"a": 4.162, "b": 14.299, "c": 7.044}, "sites": [["Ra", "4c", 0, 0.3728, 0.25], ["Mn", "4c", 0, 0.1086, 0.25], ["S", "4a", 0, 0, 0], ["S", "4c", 0, 0.6942, 0.25]], "relaxed_in": "r²SCAN+rVV10", "starting_structure": "a guess, made by putting other elements into another crystal's structure, with its cell estimated from like compounds, by learned potentials and a fit to DFT's volumes"}, "values": {"is_altermagnet": false, "largest_spin_moment_within_a_sphere_μB": 3.99}, "ground_state": {"method": "r²SCAN+rVV10", "program": "dft", "energy_above_hull_meV_per_atom": 0, "magnetic_order": "antiferromagnetic"}, "notes_on_the_results": {"notes": ["In the calculated order, spins are opposed in all of the Mn–Mn pairs at 4.16 Å and in all at 4.70 Å. The real crystal's pattern can be another.", "It isn't an altermagnet, since a translation takes one spin's atoms to the other's, which makes the two spins' bands the same at every k-point. None of the orders that were searched is one.", "The remaining notes are on the crystal's structure and ground state.", "The crystal's relaxation began in space group Pnma with 16 atoms in the primitive cell, and ended within 0.03 Å of the higher symmetry of space group Cmcm."]}}